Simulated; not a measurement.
{"title": "The binding of Mn–H pairs in CuAl₂", "host": {"structure": "the θ phase", "space_group": "I4/mcm (140)", "sites_in_the_supercell": 96, "its_shortest_side_Å": 12.0}, "method": "Plane-wave PAW DFT in VASP 6.6.1, at 0 K and with no zero-point energy, in one periodic supercell of the ideal crystal. The learned potential PET-MAD proposed starts, and r²SCAN relaxed them. PBEsol and RPBE are single points on those structures, scaled to each one's own volume, and might themselves prefer others. All three share r²SCAN's corrections for a denser k-mesh and for elastic images. Relaxations were at a fixed lattice, at 420 eV on a 2×2×2 shifted mesh. The pairs' began shaken, and any symmetry that they nearly ended with was then made exact. The guests' values are from final single points at 500 eV, on a 4×4×4 shifted mesh, with Gaussian smearing of 0.2 eV extrapolated to none. The denser mesh is 6×6×6 shifted, with r²SCAN's density held, so VASP warns of its stress and forces, which aren't used. The ratios of the host's axes are r²SCAN's in our DFT code, another code. The potential relaxed 32 placings of the pair, and r²SCAN 4 of those: the nearest few, and the potential's lowest. So a lower form, or a bound one further apart, can have been missed. Sites are compared without the correction for images, in the limit where the host is rich in Al, and another composition can favour another site. Alone, Mn was relaxed with spin. The pairs were relaxed with spin, from one set of starting moments. A run with spin began with a few cycles of PBEsol+U, which aren't meant to converge, so that its moments started full. No value has a U.", "definitions": "A binding energy is the total energy of the two lone guests' cells, less that of the pair's cell and the perfect one, so it's positive where they attract. It's corrected for each cell's elastic energy with its periodic images, by point dipoles in an anisotropic continuum, from r²SCAN's stresses and stiffness in all three methods. Each guest is on the site that r²SCAN found lowest for it alone, of those listed as tried, and may shift in a pair. Only the lowest place of each sort is given, and another, such as a second kind of void, can lie within 0.03 eV. The host lacks only the atoms that the guests replace. No further vacancy, antisite or third guest takes part, and nothing precipitates, though any of those may lie far lower. Spins are collinear, with no spin–orbit coupling. A relaxation volume is that by which the free crystal would swell, and a moment is that in the atom's own sphere. A guest's neighbours are the host's atoms up to 0.35 Å beyond its nearest. A lone guest's offset of under 0.1 Å from its site may only be left from a shaken start.", "lab_check": "Pairs in compounds haven't been checked against measurements.", "known_errors": "The cell's size is probably the largest error. Going from 108 to 256 atoms moved r²SCAN's binding energy of the closest pair by 0.004 eV (2%) for Al–Al in Cu and 0.005 (10%) for Cu–Cu in Al, but by 0.08 (48%) for Ti–O in Al, whose greatest fell by 0.06 (60%). So one of under about 0.1 eV may be the cell's, even where the methods agree. Relaxing at the coarser settings can leave 0.02 eV, which is 20% of a weak binding of 0.1 eV. In five cases, denser meshes moved r²SCAN's by up to 0.024 eV (at most 14% of a case's largest), and the other two methods', with the shared correction, by up to 0.04 (at most 42%). In two, a higher cutoff with harder datasets moved them by up to 0.008 eV (5%). Those tests moved a lone guest's relaxation volume by up to 1.3 Å³ (20%). A harder search with the same potential, from another seed, found no lower pair in 6 of 6 cases. All these tests were in Al or Cu, but for one of the self-consistent mesh in Mo. Halving the smearing moves a binding energy by 0.005 eV on average (5% of a weak one), and by up to 0.025. No second code has repeated these values.", "host's_volume_per_atom_Å³": {"r²SCAN": 14.35, "PBEsol": 14.46, "RPBE": 15.27}, "lone_guests_in_r²SCAN": {"Mn": {"site": "in place of Cu", "other_sites_tried_eV_above_it": {"in place of Al": 0.2}, "neighbours_Å": "2 Cu at 2.42, 8 Al at 2.56", "off_its_site_Å": 0.0, "Bader_charge": -1.84, "moment_μB": 2.79, "relaxation_volume_Å³": 2.9, "principal_elastic_dipoles_eV": [1.9, 1.9, 2.3]}, "H": {"site": "between the sites", "other_sites_tried_eV_above_it": {"off-centre in a vacancy of Al": 1.05, "off-centre in a vacancy of Cu": 0.72}, "neighbours_Å": "2 Al at 1.63", "Bader_charge": -0.9, "relaxation_volume_Å³": 6.0, "principal_elastic_dipoles_eV": [1.2, 2.6, 8.7]}}, "pairs": [{"distance_Å": 1.6, "binding_energy_eV": {"r²SCAN": -0.007, "PBEsol": 0.327, "RPBE": 0.1}, "of_which_the_corrections_eV": {"for_images": -0.01, "to_the_densest_mesh": 0.022}, "r²SCAN": {"shared_neighbours": 3, "change_in_relaxation_volume_Å³": -4.3, "host's_largest_move_Å": 0.17, "Mn": {"neighbours_Å": "1 Cu at 2.43, 1 Cu at 2.44, 2 Al at 2.55, 3 Al at 2.56, 1 Al at 2.57, 1 Al at 2.58, 1 Al at 2.62", "off_its_site_Å": 0.08, "Bader_charge": -1.54, "moment_μB": 2.3}, "H": {"neighbours_Å": "1 Al at 1.83, 1 Al at 1.91, 1 Al at 1.96", "Bader_charge": -0.92, "moment_μB": -0.02}}}, {"distance_Å": 3.39, "binding_energy_eV": {"r²SCAN": 0.029, "PBEsol": 0.049, "RPBE": 0.031}, "of_which_the_corrections_eV": {"for_images": 0.003, "to_the_densest_mesh": 0.01}, "r²SCAN": {"shared_neighbours": 1, "change_in_relaxation_volume_Å³": -0.3, "host's_largest_move_Å": 0.3, "Mn": {"neighbours_Å": "1 Cu at 2.41, 1 Cu at 2.44, 1 Al at 2.50, 1 Al at 2.54, 2 Al at 2.55, 1 Al at 2.56, 2 Al at 2.57, 1 Al at 2.58", "off_its_site_Å": 0.03, "Bader_charge": -1.91, "moment_μB": 2.75}, "H": {"neighbours_Å": "1 Al at 1.63, 1 Al at 1.64", "Bader_charge": -0.9, "moment_μB": 0.0}}}, {"distance_Å": 4.38, "binding_energy_eV": {"r²SCAN": -0.005, "PBEsol": -0.008, "RPBE": -0.021}, "of_which_the_corrections_eV": {"for_images": 0.0, "to_the_densest_mesh": 0.014}, "r²SCAN": {"shared_neighbours": 0, "change_in_relaxation_volume_Å³": -0.6, "host's_largest_move_Å": 0.27, "Mn": {"neighbours_Å": "2 Cu at 2.42, 1 Al at 2.54, 2 Al at 2.55, 3 Al at 2.56, 2 Al at 2.57", "off_its_site_Å": 0.01, "Bader_charge": -1.85, "moment_μB": 2.82}, "H": {"neighbours_Å": "1 Al at 1.65, 1 Al at 1.66", "Bader_charge": -0.92, "moment_μB": 0.0}}}], "greatest_binding_energy_of_these_eV": {"r²SCAN": 0.029, "PBEsol": 0.327, "RPBE": 0.1}, "the_methods'_agreement": {"the_closest_form": "is within 0.02 eV of no binding in r²SCAN; attracts in PBEsol and RPBE", "each_method's_lowest_form": "attracts in r²SCAN, PBEsol and RPBE", "methods_that_prefer_another_form_than_r²SCAN's_by_over_0.02_eV": ["PBEsol", "RPBE"]}, "pairing_constant": {"about": "The number of pairs over the product of the lone guests' numbers, all three counted per host atom, in a dilute solution at equilibrium. It's summed over the listed forms that bind, each by its number of orientations, and has no vibrational or magnetic entropy, so it's good only to an order of magnitude at best. It's less sure where a lone guest rattles on its site, as F does in Cu, whose 24 orientations could as well count as one. The guests may not move fast enough to reach it.", "log10_at_100_°C": {"r²SCAN": 1.8, "PBEsol": 5.8, "RPBE": 2.8}, "log10_at_400_°C": {"r²SCAN": 1.6, "PBEsol": 3.8, "RPBE": 2.2}}, "atoms_near_r²SCAN's_lowest_pair_Å": "Mn 0.00 0.00 0.00; H -3.10 -0.06 -1.37; Al -4.18 1.16 -1.21; Al -1.88 -1.14 -1.18; Cu -0.01 -0.01 2.41; Cu -0.03 0.00 -2.44; Al 0.95 2.04 1.17; Al 2.04 -0.97 1.18; Al 2.03 0.96 -1.22; Al -0.97 2.04 -1.21; Al -2.05 0.95 1.21; Al 0.95 -2.06 -1.20; Al -0.97 -2.06 1.22; Al -3.98 -0.97 -3.68; Al -2.06 0.95 -3.70; Al -5.08 -2.08 -1.23; Al -3.98 -0.98 1.23; Cu -6.01 -0.03 -2.44; Cu -3.02 -2.99 -2.43; Cu -6.00 -0.03 -0.02; Cu -3.00 2.97 -2.43; Cu -3.04 -3.02 -0.02; Cu -3.02 3.00 -0.01", "doubts": ["Some of these results are doubtful; see the notes after them."], "notes_on_the_results": {"doubts": ["The methods' moments differ by over 1 μB in the lone Mn, the pair at 1.60 Å, the pair at 3.39 Å and the pair at 4.38 Å. r²SCAN tends to overstate moments in metals, but any of them may also have missed its lowest state.", "At 1.60 Å, the correction to the densest mesh is over half the size of r²SCAN's binding energy, and a denser one could change it again. The methods share that correction, so their agreement doesn't test it."]}, "run_times": ["a reference's energy against its size, by r²SCAN in VASP, 3 runs (4 to 6 atoms): 88 to 1,612 s each on 32 vCPUs (AMD EPYC).", "a reference's energy against its size, by PBEsol in VASP (6 atoms): 805 s on 32 vCPUs (AMD EPYC).", "a reference's energy against its size, by RPBE in VASP (6 atoms): 822 s on 32 vCPUs (AMD EPYC).", "a relaxation by r²SCAN at the quick settings, in VASP, 17 runs (96 to 97 atoms): 474 to 8,162 s each on 32 vCPUs (AMD EPYC, Intel Xeon).", "the strained host, for its stiffness, by r²SCAN in VASP, 6 runs (6 atoms): 891 to 1,284 s each on 32 vCPUs (AMD EPYC).", "tests of the perfect cell for a distortion and a moment, by r²SCAN in VASP (96 atoms): 3,405 s on 32 vCPUs (Intel Xeon).", "a single point by r²SCAN at the final settings, and on a denser mesh with its density held, in VASP, 11 runs (96 to 97 atoms): 1,790 to 34,276 s each on 32 vCPUs (AMD EPYC, Intel Xeon).", "a search with the learned potential PET-MAD, 9 runs: 44 to 178 s each on 8 vCPUs (AMD EPYC, Intel Xeon).", "a single point by PBEsol at the final settings, in VASP, 6 runs (96 to 97 atoms): 481 to 12,119 s each on 32 vCPUs (AMD EPYC, Intel Xeon).", "a single point by RPBE at the final settings, in VASP, 6 runs (96 to 97 atoms): 765 to 11,104 s each on 32 vCPUs (AMD EPYC, Intel Xeon)."]}